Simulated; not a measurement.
{"formula": "Ba7At2Cl12", "space_group": "P-6", "property": "Bader charges", "method": {"name": "r²SCAN+rVV10, with Bader's analysis of the density", "program": "our DFT code", "known_error": "In our tests on over 100 crystals, our DFT code's and VASP's mean charges of an element differed by 0.01 e in the median, and by about 0.3 e at most, in perchlorates, where our DFT code's match a calculation with all the electrons."}, "notes": ["A Bader charge is not an oxidation state: in a salt it's usually smaller, and in an alloy it also counts how the atoms share the space.", "Our own script averages the atoms' charges, and gives any maximum of the density on a bond between two like atoms of a non-metal or metalloid to those atoms.", "The values leave out spin–orbit coupling.", "The remaining notes are on the crystal's structure and ground state.", "Nearly all the compounds of At from which the hull is built are copies of like elements' compounds, so a missing competing phase is likelier than usual.", "Spin–orbit coupling, left out unless a result names it, is strong in At. In our r²SCAN tests it raised four astatides' formation energies by 0.2 eV per At atom, lowered KAtF₄'s by as much, and narrowed the astatides' gaps by up to 0.9 eV.", "The gap of a halide in r²SCAN+rVV10 is typically 25 to 35% too narrow, by our tests.", "With spin–orbit coupling a gap in r²SCAN+rVV10 is usually too narrow, so it needn't be nearer the real one than the gap without."], "structure": {"cell": {"a": 12.553, "c": 4.801}, "sites": [["Ba", "1a", 0, 0, 0], ["Ba", "3j", 0.4095, 0.116, 0], ["Ba", "3k", 0.1177, 0.7107, 0.5], ["At", "1c", "1/3", "2/3", 0], ["At", "1f", "2/3", "1/3", 0.5], ["Cl", "3j", 0.1196, 0.2769, 0], ["Cl", "3j", 0.4336, 0.3726, 0], ["Cl", "3k", 0.0506, 0.4367, 0.5], ["Cl", "3k", 0.2184, 0.1221, 0.5]], "relaxed_in": "r²SCAN+rVV10", "starting_structure": "a guess, made by putting other elements into another crystal's structure, with its cell estimated from like compounds, by learned potentials and a fit to DFT's volumes"}, "values": {"mean_charges_e": {"Ba": 1.6, "At": -0.72, "Cl": -0.81}, "mean_basin_volumes_Å3": {"Ba": 26.3, "At": 54.2, "Cl": 30.2}}, "ground_state": {"method": "r²SCAN+rVV10", "program": "our DFT code", "energy_above_hull_meV_per_atom": 0, "magnetic_order": "none"}, "run_times": {"this_property": ["Our DFT code, r²SCAN+rVV10 single point with Bader charges (21 atoms, 72 k-points): 32 s on 16 vCPUs (Intel Xeon)."]}}